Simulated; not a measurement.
{"material": "Fm-3m ErAs(100) on P6₃/mmc WS₂(0001)", "family": "metals on semiconductors and insulators", "design": {"substrate": "WS2", "film": "ErAs", "fit": 1}, "method": "One abrupt interface between two stoichiometric slabs in vacuum, at 0 K, with the film strained to the substrate. Indices are on the axes of each space group's standard setting. Each crystal was relaxed beforehand in r²SCAN+rVV10 in VASP. The learned potential PET-MAD ranked its faces and endings, and with D3 chose the arrangement, and but for magnetic metals and some other magnets set the film's thinning and inner displacements and each slab's far face, which DFT holds as they are. r²SCAN+rVV10 in our DFT code (PAW, 480 eV, dipole correction) relaxed up to 6 Å on each side of the interface, and the same atoms of each slab alone, for up to three pairs of endings. The values are those of the pair with the highest work of separation less the cost of its two cuts, which is the potential's less what the bare slabs gain in DFT. Band edges are those of the unstrained bulk crystals in HSE06, plus any spin–orbit shift from r²SCAN in VASP, lined up by the atoms' potentials in each slab's middle, and followed to the interface along any field there.", "check_against_measurements": {"summary": "The barriers were compared with published measurements on 249 pairs, whatever face was measured and with a pair's two barriers related by its measured gap, and were 0.45 eV off for electrons and 0.53 for holes (root mean square), with the largest misses on wide gaps. Their differences between two substrates under one metal beat predicting none, though for electrons only narrowly without the gaps of over 5 eV, but those between two metals on one substrate didn't: they were 0.44 eV off against 0.38, though 70% of those measured at 0.2 eV or more had the right sign. The works were compared with those of 62 pairs, mostly from liquid drops on ceramics or glass and then raised by 28% (the median by which the solid metals' calculated surface energies exceed their liquids' measured surface tensions), and were 0.76 J/m² too high on average, most of all on nitrides, SiC and diamond, and their differences were worse than predicting none (1.04 against 0.54 J/m²). The dipole is unchecked. Where two metals' barriers were calculated to differ by 0.65 eV or more, the measured difference was typically a third of that, so a ranking of metals is the calculation's, and may not hold in real contacts. The 25 electron barriers that were calculated at 0.6 eV or less, with 1.5 eV or more for holes, were 0.5 eV too low on average. About a fifth of the library was added after this comparison: most of its magnets, ordered alloys and semimetals, every crystal of over 24 atoms, and those with Pr, Nd or a noble gas. Eleven electron barriers with those metals, seven of them Cr's, were then 0.77 eV off, or 0.43 without Cr on BN, which was 2.2 eV too low. Three more were stopped unfinished.", "properties": {"electron barrier": {"bar": "missed, with an error in a change of substrate of 0.63 eV, against a bar of 0.40 and 1.31 for predicting no change", "least_change_taken_as_resolved": "0.65 eV"}, "hole barrier": {"bar": "missed, with an error in a change of substrate of 0.80 eV, against a bar of 0.40 and 1.71 for predicting no change", "least_change_taken_as_resolved": "0.8 eV"}}, "failed": {"a barrier's change between two metals on one substrate": "an error of 0.44 eV, against a bar of 0.40 and 0.38 for predicting no change", "work of separation": "an error in a change of 1.04 J/m², against a bar of 0.45 and 0.54 for predicting no change"}}, "known_limit": "Against measurements of liquid metals on crystals with a gap, this method's works of separation did worse than predicting no change. They are those of ideal, clean faces, and can be many times the measured ones, above all on diamond, SiC and nitrides. Where our DFT code holds a lanthanide's 4f shell in the core, it uses pslibrary's PAW files with an added f projector. That projector was set by agreement with VASP, so a repeat in VASP isn't wholly independent.", "warnings": ["The 4f electrons of Er are held in the core, as for a trivalent atom, by pslibrary's PAW files with an added f projector that was set by agreement with VASP.", "Nothing tests how far the two crystals would react in time, or whether this interface could be grown. Other faces, endings or oxygen contents can give very different values."], "caution": "Some of these results are doubtful; see the notes after them.", "substrate": {"formula": "WS2", "space_group": "P6_3/mmc", "lattice_lengths_A": [3.167, 3.167, 12.419], "face": "(0001)", "cells_in_the_ending": 1, "outer_planes_before_relaxing": "S, W at 1.6 Å", "on_the_relaxed_bare_face": "each element's outermost atom lies at a depth of 0.0 Å for S and 1.6 Å for W", "hse06_gap_eV": 1.5, "r2scan_rvv10_gap_without_spin_orbit_coupling_eV": 1.11, "spin_orbit_coupling_included": true, "bare_ionisation_energy_eV": 5.46, "bare_electron_affinity_eV": 3.95}, "film": {"formula": "ErAs", "space_group": "Fm-3m", "lattice_lengths_A": [5.739, 5.739, 5.739], "face": "(100)", "cells_in_the_ending": 1, "outer_planes_before_relaxing": "ErAs, ErAs at 2.9 Å", "on_the_relaxed_bare_face": "each element's outermost atom lies at a depth of 0.0 Å for As and 0.2 Å for Er", "note": "The lattice lengths are the unstrained crystal's, and the bare levels the strained film's.", "bare_work_function_eV": 4.09}, "fit": "5 cells of ErAs(100) on 9 of WS₂(0001), with [001] along [1-100], in 78.2 Å² and 158 atoms; the film is strained by −0.7% and −4.4% in the plane and +0.8% along its normal", "values": {"electron_barrier_eV": 0.25, "hole_barrier_eV": 1.26, "work_of_separation_J_per_m2": 0.39, "shortest_distance_across_A": 3.46, "interface_dipole_eV": -0.11}, "standard_errors": {"electron_barrier_eV": 0.2, "hole_barrier_eV": 0.2, "interface_dipole_eV": 0.2}, "definitions": {"electron_barrier_eV": "The substrate's conduction edge less the Fermi level.", "hole_barrier_eV": "The Fermi level less the substrate's valence edge.", "work_of_separation_J_per_m2": "The energy to part the interface into two relaxed slabs, with the film still strained.", "shortest_distance_across_A": "The shortest distance between an atom of the substrate and one of the film.", "interface_dipole_eV": "How far joining raises the film's levels against the substrate's, from where a common vacuum level puts them.", "standard_errors": "Rough allowances for tied endings, a field in a slab, charge in r²SCAN's bands or a semimetal's gap on the k-mesh. They aren't statistical, and leave out the method's own error."}, "search": ["the learned potential PET-MAD, with D3's dispersion, relaxed 32 placings, and has a work of separation of 0.69 J/m² for this one", "WS₂ ends, before relaxing and in one cell of its face, in S, W at 1.6 Å", "ErAs ends, before relaxing and in one cell of its face, in ErAs, ErAs at 2.9 Å", "the potential has no spin, and was given Y in place of Er"], "other_endings": [], "bonding": "shortest distance across 3.46 Å (As–S, the film's atom first); contacts within 1.17 times their covalent radii and 0.7 Å of both atoms' shortest: none", "structure": {"cell_A": [[0.0, 5.486, 0.0], [-14.253, -2.743, 0.0], [0.0, 0.0, 50.4]], "symbols": "S W S S W S S W S S W S S W S S W S S W S S W S S W S S W S S W S S W S S W S S W S S W S S W S S W S S W S S W S S W S S W S S W S S W S S W S S W S S W S S W S S W S S W S S W S S W S S W S S W S S W S S W S S W S Er As Er As Er As Er As Er As Er As Er As Er As Er As Er As Er As Er As Er As Er As Er As Er As Er As Er As Er As Er As Er As Er As Er As Er As Er As", "substrate_atoms": 108, "positions_from_the_learned_potential_A": [[-11.08, 0.91, 6.92], [-12.67, 1.83, 8.48], [-11.09, 0.91, 10.04], [-12.67, 1.83, 13.1], [-11.09, 0.91, 14.66], [-12.67, 1.83, 16.22], [-11.09, 0.91, 19.31], [-12.67, 1.83, 20.87], [-11.09, 0.91, 22.43], [-12.67, 1.84, 25.47], [-11.09, 0.93, 27.04], [-12.67, 1.86, 28.6], [-7.92, 0.91, 6.92], [-9.5, 1.83, 8.48], [-7.92, 0.91, 10.04], [-9.5, 1.83, 13.1], [-7.92, 0.91, 14.66], [-9.5, 1.83, 16.22], [-7.92, 0.91, 19.31], [-9.5, 1.83, 20.87], [-7.92, 0.91, 22.43], [-9.5, 1.83, 25.48], [-7.92, 0.91, 27.05], [-9.5, 1.82, 28.61], [-9.5, 3.66, 6.92], [-11.09, -0.92, 8.48], [-9.5, 3.66, 10.04], [-11.09, -0.91, 13.1], [-9.5, -1.83, 14.66], [-11.09, -0.91, 16.22], [-9.5, -1.83, 19.31], [-11.09, -0.91, 20.87], [-9.5, -1.83, 22.43], [-11.08, -0.9, 25.47], [-9.51, 3.66, 27.05], [-11.08, -0.88, 28.61], [-4.75, 0.91, 6.92], [-6.34, 1.83, 8.48], [-4.75, 0.91, 10.04], [-6.33, 1.83, 13.1], [-4.75, 0.91, 14.66], [-6.33, 1.83, 16.22], [-4.75, 0.91, 19.31], [-6.33, 1.83, 20.87], [-4.75, 0.91, 22.43], [-6.34, 1.83, 25.47], [-4.75, 0.94, 27.03], [-6.34, 1.84, 28.61], [-6.33, 3.66, 6.92], [-7.92, -0.92, 8.48], [-6.33, 3.66, 10.04], [-7.92, -0.91, 13.1], [-6.33, 3.66, 14.66], [-7.92, -0.91, 16.22], [-6.33, 3.66, 19.31], [-7.92, -0.91, 20.87], [-6.33, 3.66, 22.43], [-7.92, -0.92, 25.48], [-6.33, 3.66, 27.04], [-7.92, -0.94, 28.61], [-1.58, 0.91, 6.92], [-3.17, 1.83, 8.48], [-1.58, 0.91, 10.04], [-3.17, 1.83, 13.1], [-1.58, 0.91, 14.66], [-3.17, 1.83, 16.22], [-1.58, 0.91, 19.31], [-3.17, 1.83, 20.87], [-1.58, 0.91, 22.43], [-3.16, 1.84, 25.47], [-1.59, 0.91, 27.05], [-3.16, 1.84, 28.61], [-3.17, 3.66, 6.92], [-4.75, 4.57, 8.48], [-3.17, 3.66, 10.04], [-4.75, 4.57, 13.1], [-3.17, 3.66, 14.66], [-4.75, 4.57, 16.22], [-3.17, 3.66, 19.31], [-4.75, 4.57, 20.87], [-3.17, 3.66, 22.43], [-4.75, -0.9, 25.48], [-3.17, 3.67, 27.04], [-4.75, -0.87, 28.6], [-12.67, -1.83, 6.92], [-0.0, 1.83, 8.48], [-12.67, -1.83, 10.04], [-0.0, 1.83, 13.1], [-12.67, -1.83, 14.66], [-0.0, 1.83, 16.22], [-12.67, -1.83, 19.31], [-0.0, 1.83, 20.87], [-12.67, -1.83, 22.43], [-0.0, 1.83, 25.48], [-12.67, -1.81, 27.04], [-0.01, 1.82, 28.61], [-14.25, 0.91, 6.92], [-1.58, 4.57, 8.48], [-14.25, 0.91, 10.04], [-1.58, 4.57, 13.1], [-0.0, 3.66, 14.66], [-1.58, 4.57, 16.22], [-0.0, 3.66, 19.31], [-1.58, 4.57, 20.87], [-0.0, 3.66, 22.43], [-1.58, 4.57, 25.48], [-14.25, 0.91, 27.05], [-1.58, 4.55, 28.61], [-7.69, 3.2, 43.31], [-7.69, 0.45, 43.48], [-7.69, 0.45, 40.49], [-7.69, 3.2, 40.46], [-7.69, 3.19, 37.56], [-7.69, 0.45, 37.56], [-7.69, 0.45, 34.62], [-7.69, 3.2, 34.62], [-7.69, 3.21, 31.65], [-7.69, 0.47, 31.78], [-13.39, -2.29, 43.31], [-13.39, 0.45, 43.48], [-13.39, 0.45, 40.49], [-13.39, -2.29, 40.46], [-13.39, -2.29, 37.56], [-13.39, 0.45, 37.56], [-13.39, 0.45, 34.62], [-13.39, -2.29, 34.62], [-13.39, -2.29, 31.66], [-13.39, 0.45, 31.77], [-10.54, 0.45, 43.31], [-10.54, 3.2, 43.48], [-10.54, 3.19, 40.49], [-10.54, 0.45, 40.46], [-10.54, 0.45, 37.56], [-10.54, 3.19, 37.56], [-10.54, 3.19, 34.62], [-10.54, 0.45, 34.63], [-10.54, 0.45, 31.66], [-10.54, 3.19, 31.77], [-4.84, 0.45, 43.31], [-4.84, 3.2, 43.48], [-4.84, 3.19, 40.49], [-4.84, 0.45, 40.46], [-4.84, 0.45, 37.56], [-4.84, 3.19, 37.56], [-4.84, 3.19, 34.62], [-4.84, 0.45, 34.63], [-4.84, 0.44, 31.65], [-4.84, 3.18, 31.77], [-1.99, 3.2, 43.31], [-1.99, 0.45, 43.48], [-1.99, 0.45, 40.49], [-1.99, 3.2, 40.46], [-1.99, 3.19, 37.56], [-1.99, 0.45, 37.56], [-1.99, 0.45, 34.62], [-1.99, 3.2, 34.62], [-1.99, 3.2, 31.66], [-1.99, 0.46, 31.78]], "relaxed_positions_A": [[-11.08, 0.91, 6.92], [-12.67, 1.83, 8.48], [-11.09, 0.91, 10.04], [-12.67, 1.83, 13.1], [-11.09, 0.91, 14.66], [-12.67, 1.83, 16.22], [-11.09, 0.91, 19.31], [-12.67, 1.83, 20.87], [-11.09, 0.91, 22.43], [-12.67, 1.84, 25.49], [-11.09, 0.93, 27.05], [-12.67, 1.85, 28.61], [-7.92, 0.91, 6.92], [-9.5, 1.83, 8.48], [-7.92, 0.91, 10.04], [-9.5, 1.83, 13.1], [-7.92, 0.91, 14.66], [-9.5, 1.83, 16.22], [-7.92, 0.91, 19.31], [-9.5, 1.83, 20.87], [-7.92, 0.91, 22.43], [-9.5, 1.83, 25.49], [-7.92, 0.91, 27.06], [-9.5, 1.82, 28.62], [-9.5, 3.66, 6.92], [-11.09, -0.92, 8.48], [-9.5, 3.66, 10.04], [-11.09, -0.91, 13.1], [-9.5, -1.83, 14.66], [-11.09, -0.91, 16.22], [-9.5, -1.83, 19.31], [-11.09, -0.91, 20.87], [-9.5, -1.83, 22.43], [-11.08, -0.91, 25.49], [-9.5, 3.66, 27.05], [-11.08, -0.89, 28.61], [-4.75, 0.91, 6.92], [-6.34, 1.83, 8.48], [-4.75, 0.91, 10.04], [-6.33, 1.83, 13.1], [-4.75, 0.91, 14.66], [-6.33, 1.83, 16.22], [-4.75, 0.91, 19.31], [-6.33, 1.83, 20.87], [-4.75, 0.91, 22.43], [-6.34, 1.83, 25.49], [-4.75, 0.93, 27.04], [-6.34, 1.83, 28.62], [-6.33, 3.66, 6.92], [-7.92, -0.92, 8.48], [-6.33, 3.66, 10.04], [-7.92, -0.91, 13.1], [-6.33, 3.66, 14.66], [-7.92, -0.91, 16.22], [-6.33, 3.66, 19.31], [-7.92, -0.91, 20.87], [-6.33, 3.66, 22.43], [-7.92, -0.92, 25.49], [-6.33, 3.66, 27.05], [-7.92, -0.94, 28.63], [-1.58, 0.91, 6.92], [-3.17, 1.83, 8.48], [-1.58, 0.91, 10.04], [-3.17, 1.83, 13.1], [-1.58, 0.91, 14.66], [-3.17, 1.83, 16.22], [-1.58, 0.91, 19.31], [-3.17, 1.83, 20.87], [-1.58, 0.91, 22.43], [-3.16, 1.83, 25.49], [-1.58, 0.91, 27.06], [-3.16, 1.84, 28.62], [-3.17, 3.66, 6.92], [-4.75, 4.57, 8.48], [-3.17, 3.66, 10.04], [-4.75, 4.57, 13.1], [-3.17, 3.66, 14.66], [-4.75, 4.57, 16.22], [-3.17, 3.66, 19.31], [-4.75, 4.57, 20.87], [-3.17, 3.66, 22.43], [-4.75, -0.91, 25.49], [-3.17, 3.66, 27.05], [-4.75, -0.89, 28.61], [-12.67, -1.83, 6.92], [-0.0, 1.83, 8.48], [-12.67, -1.83, 10.04], [0.0, 1.83, 13.1], [-12.67, -1.83, 14.66], [0.0, 1.83, 16.22], [-12.67, -1.83, 19.31], [0.0, 1.83, 20.87], [-12.67, -1.83, 22.43], [-0.0, 1.83, 25.49], [-12.67, -1.82, 27.05], [-0.0, 1.82, 28.62], [-14.25, 0.91, 6.92], [-1.58, 4.57, 8.48], [-14.25, 0.91, 10.04], [-1.58, 4.57, 13.1], [0.0, 3.66, 14.66], [-1.58, 4.57, 16.22], [0.0, 3.66, 19.31], [-1.58, 4.57, 20.87], [0.0, 3.66, 22.43], [-1.58, 4.57, 25.49], [-14.25, 0.91, 27.06], [-1.58, 4.55, 28.63], [-7.69, 3.2, 43.31], [-7.69, 0.46, 43.48], [-7.69, 0.46, 40.49], [-7.69, 3.2, 40.46], [-7.69, 3.2, 37.56], [-7.69, 0.46, 37.56], [-7.69, 0.46, 34.68], [-7.69, 3.2, 34.68], [-7.69, 3.22, 31.87], [-7.69, 0.48, 31.79], [-13.39, -2.28, 43.31], [-13.39, 0.46, 43.48], [-13.39, 0.46, 40.49], [-13.39, -2.28, 40.46], [-13.39, -2.29, 37.56], [-13.39, 0.46, 37.56], [-13.39, 0.46, 34.68], [-13.39, -2.29, 34.68], [-13.39, -2.29, 31.87], [-13.39, 0.46, 31.78], [-10.54, 0.46, 43.31], [-10.54, 3.2, 43.48], [-10.54, 3.2, 40.49], [-10.54, 0.46, 40.46], [-10.54, 0.46, 37.56], [-10.54, 3.2, 37.56], [-10.54, 3.2, 34.68], [-10.54, 0.45, 34.68], [-10.54, 0.45, 31.87], [-10.54, 3.19, 31.78], [-4.84, 0.46, 43.31], [-4.84, 3.2, 43.48], [-4.84, 3.2, 40.49], [-4.84, 0.46, 40.46], [-4.84, 0.46, 37.56], [-4.84, 3.2, 37.56], [-4.84, 3.2, 34.68], [-4.84, 0.45, 34.68], [-4.84, 0.44, 31.87], [-4.84, 3.18, 31.77], [-1.99, 3.2, 43.31], [-1.99, 0.46, 43.48], [-1.99, 0.46, 40.49], [-1.99, 3.2, 40.46], [-1.99, 3.2, 37.56], [-1.99, 0.46, 37.56], [-1.99, 0.46, 34.68], [-1.99, 3.2, 34.68], [-1.99, 3.21, 31.87], [-1.99, 0.47, 31.79]], "largest_force_eV_per_A": 0.047}, "notes_on_the_results": {"warnings": ["The Fermi level has reached r²SCAN's own conduction band, whose carriers hold it back, so the barriers are less sure. The edges are read just behind the relaxed atoms.", "ErAs has few states at its Fermi level, which its faces, strain or doping can therefore move, and it's calculated without spin–orbit coupling."]}, "run_times": ["structure search with the learned potential PET-MAD and D3 (158 atoms): 137 s on 16 vCPUs (AMD EPYC).", "r²SCAN+rVV10 potentials and edges of a bulk crystal in our DFT code (6 atoms): 7 s on 16 vCPUs (AMD EPYC).", "HSE06 band edges of a bulk crystal in our DFT code (6 atoms): 10 s on 16 vCPUs (AMD EPYC).", "r²SCAN+rVV10 relaxation of a slab in our DFT code, 3 runs (50 to 158 atoms): 78 to 874 s each on 16 vCPUs (Intel Xeon).", "r²SCAN+rVV10 single point of a slab in our DFT code, 2 runs (108 to 158 atoms): 114 to 506 s each on 60 vCPUs (Intel Xeon).", "r²SCAN+rVV10 single point of a slab in our DFT code (50 atoms): 508 s on 16 vCPUs (Intel Xeon)."]}